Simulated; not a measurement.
{"material": "Cm AlGa₃N₄(010) [wurtzite (11-20)] on Pna2₁ MgGeN₂(010)", "family": "junctions of semiconductors and insulators", "design": {"substrate": "MgGeN2", "film": "AlGa3N4", "fit": 1}, "method": "One abrupt interface between two stoichiometric slabs in vacuum, at 0 K, with the film strained to the substrate. Indices are on the axes of each space group's standard setting. Each crystal was relaxed beforehand in r²SCAN+rVV10 in VASP. The learned potential PET-MAD ranked its faces and endings, and with D3 chose the arrangement, and but for magnetic metals and some other magnets set the film's thinning and inner displacements and each slab's far face, which DFT holds as they are. r²SCAN+rVV10 in our DFT code (PAW, 480 eV, dipole correction) relaxed up to 6 Å on each side of the interface, and the same atoms of each slab alone, for up to three pairs of endings. The values are those of the pair with the highest work of separation less the cost of its two cuts, which is the potential's less what the bare slabs gain in DFT. Band edges are those of the unstrained bulk crystals in HSE06, plus any spin–orbit shift from r²SCAN in VASP, lined up by the atoms' potentials in each slab's middle, and followed to the interface along any field there.", "check_against_measurements": {"summary": "The valence offsets were compared with published measurements on 103 pairs, whatever face was measured, and the conduction offsets on 40, many of them derived from measured gaps. They were 0.91 and 0.93 eV off (root mean square). Half of the valence offsets were within 0.38 eV, but 19 missed by over 1 eV, and the worst by 3.9 eV. Sorted afterwards, those with a face that is said to be made neutral by a partly filled plane, or with a warning of a field, did no better than predicting no change, and those with a gap of over 6 eV were about 1.2 eV off. The work and the dipole are unchecked. About a fifth of the library was added after this comparison: most of its magnets, ordered alloys and semimetals, every crystal of over 24 atoms, and those with Pr, Nd or a noble gas.", "properties": {"valence offset": {"bar": "missed, with a mean error in a change of 0.92 eV, against a bar of 0.35 and 1.76 for predicting no change", "least_change_taken_as_resolved": "0.95 eV"}, "conduction offset": {"bar": "missed, with a mean error in a change of 0.70 eV, against a bar of 0.35 and 1.42 for predicting no change", "least_change_taken_as_resolved": "0.95 eV"}}}, "known_limit": "Our DFT code often warns that a k-mesh, which is shifted off Γ, lacks the crystal's symmetry. For 107 bulk crystals with that warning, the HSE06 gaps were within 0.1 eV of VASP's. Its effect on the slabs is untested.", "warnings": ["AlGa₃N₄ is a small ordered cell, which stands for a crystal whose mixed atoms are usually disordered. Its gap and band edges may differ from a random one's by a few tenths of an eV.", "Nothing tests how far the two crystals would react in time, or whether this interface could be grown. Other faces, endings or oxygen contents can give very different values."], "substrate": {"formula": "MgGeN2", "space_group": "Pna2_1", "lattice_lengths_A": [5.491, 6.593, 5.162], "face": "(010)", "cells_in_the_ending": 1, "outer_planes_before_relaxing": "MgGeN₂, MgGeN₂ at 1.8 Å", "on_the_relaxed_bare_face": "each element's outermost atom lies at a depth of 0.0 Å for N, 0.2 Å for Mg and 0.4 Å for Ge", "hse06_gap_eV": 4.17, "r2scan_rvv10_gap_without_spin_orbit_coupling_eV": 3.33, "spin_orbit_coupling_included": true, "bare_ionisation_energy_eV": 6.53, "bare_electron_affinity_eV": 2.37}, "film": {"formula": "AlGa3N4", "space_group": "Cm", "lattice_lengths_A": [11.642, 3.161, 5.475], "face": "(010)", "cells_in_the_ending": 1, "outer_planes_before_relaxing": "AlGa₃N₄, AlGa₃N₄ at 1.6 Å", "on_the_relaxed_bare_face": "each element's outermost atom lies at a depth of 0.0 Å for N, 0.2 Å for Ga and 0.3 Å for Al", "note": "The lattice lengths are the unstrained crystal's, and the bare levels the strained film's.", "hse06_gap_eV": 3.73, "r2scan_rvv10_gap_without_spin_orbit_coupling_eV": 2.87, "spin_orbit_coupling_included": true, "bare_ionisation_energy_eV": 6.69, "bare_electron_affinity_eV": 2.96}, "fit": "1 cell of AlGa₃N₄(010) on 2 of MgGeN₂(010), with [001] along [100], in 56.7 Å² and 192 atoms; the film is strained by +0.5% and +0.3% in the plane and −0.1% along its normal", "values": {"valence_offset_eV": 0.47, "conduction_offset_eV": 0.04, "work_of_separation_J_per_m2": 4.19, "shortest_distance_across_A": 1.89, "interface_dipole_eV": 0.63, "alignment": "between types I and II, as the two conduction edges are nearly level"}, "standard_errors": {"work_of_separation_J_per_m2": 0.03, "valence_offset_eV": 0.01, "conduction_offset_eV": 0.01, "interface_dipole_eV": 0.01, "shortest_distance_across_A": 0.02}, "definitions": {"valence_offset_eV": "The film's valence edge less the substrate's.", "conduction_offset_eV": "The film's conduction edge less the substrate's.", "work_of_separation_J_per_m2": "The energy to part the interface into two relaxed slabs, with the film still strained.", "shortest_distance_across_A": "The shortest distance between an atom of the substrate and one of the film.", "interface_dipole_eV": "How far joining raises the film's levels against the substrate's, from where a common vacuum level puts them.", "standard_errors": "Rough allowances for tied endings, a field in a slab, charge in r²SCAN's bands or a semimetal's gap on the k-mesh. They aren't statistical, and leave out the method's own error."}, "search": ["the learned potential PET-MAD, with D3's dispersion, relaxed 64 placings of 2 pairs of endings, and has a work of separation of 4.19 J/m² for this one", "MgGeN₂ ends, before relaxing and in one cell of its face, in MgGeN₂, MgGeN₂ at 1.8 Å", "AlGa₃N₄ ends, before relaxing and in one cell of its face, in AlGa₃N₄, AlGa₃N₄ at 1.6 Å", "AlGa₃N₄'s indices are on its ordered cell's axes, and its (010) is the (11-20) face of its parent wurtzite"], "other_endings": ["in the same DFT with MgGeN₂ ending in another arrangement of the same planes, which ranks 0.04 J/m² behind: valence offset +0.45 eV, conduction offset +0.02 eV, dipole +0.65 eV and work of separation 4.26 J/m², with a bare ionisation energy of 6.50 eV for MgGeN₂ and Al–N nearest across (its joined cell's furthest atom, of N, moved 0.14 Å)", "another pair of endings ties with the first, in this ranking or in the potential's alone, so its values could have come first"], "bonding": "shortest distance across 1.89 Å (N–Ge, the film's atom first); contacts within 1.17 times their covalent radii and 0.7 Å of both atoms' shortest: N–Ge 3.5 per nm² at 1.89 Å, Ga–N 5.3 per nm² at 1.92–1.98 Å, Al–N 1.8 per nm² at 1.93 Å, N–Mg 3.5 per nm² at 2.03 Å", "structure": {"cell_A": [[0.0, 5.491, 0.0], [-10.324, 0.0, 0.0], [0.0, 0.0, 50.4]], "symbols": "N Ge Mg N N Mg Ge N N Ge Mg N N Mg Ge N N Ge Mg N N Mg Ge N N Ge Mg N N Mg Ge N N Ge Mg N N Mg Ge N N Ge Mg N N Mg Ge N N Ge Mg N N Mg Ge N N Ge Mg N N Mg Ge N N Ge Mg N N Mg Ge N N Ge Mg N N Mg Ge N N Ge Mg N N Mg Ge N N Ge Mg N N Mg Ge N Ga Ga Ga Al N N N N Ga Ga Ga Al N N N N Ga Ga Ga Al N N N N Ga Ga Ga Al N N N N Ga Ga Ga Al N N N N Ga Ga Ga Al N N N N Ga Ga Ga Al N N N N Ga Ga Ga Al N N N N Ga Ga Ga Al N N N N Ga Ga Ga Al N N N N Ga Ga Ga Al N N N N Ga Ga Ga Al N N N N", "substrate_atoms": 96, "positions_from_the_learned_potential_A": [[-2.08, 2.25, 6.6], [-2.7, 0.68, 7.04], [-0.08, 2.25, 6.76], [-4.45, 0.36, 6.88], [-1.88, 5.14, 8.28], [-2.59, 3.25, 8.33], [-0.02, 5.09, 8.39], [-4.69, 3.3, 8.5], [-4.67, 0.56, 9.91], [-0.05, 2.35, 10.02], [-2.58, 0.47, 10.08], [-1.9, 2.43, 10.14], [-4.48, 3.08, 11.56], [-0.0, 5.02, 11.67], [-2.62, 3.15, 11.68], [-2.09, 4.94, 11.8], [-2.09, 2.2, 13.21], [-2.62, 0.4, 13.32], [-0.0, 2.28, 13.34], [-4.48, 0.33, 13.44], [-1.9, 5.16, 14.86], [-2.58, 3.21, 14.96], [-0.04, 5.09, 14.98], [-4.67, 3.3, 15.1], [-4.67, 0.55, 16.5], [-0.04, 2.34, 16.62], [-2.58, 0.47, 16.64], [-1.9, 2.42, 16.74], [-4.48, 3.08, 18.15], [-0.0, 5.02, 18.26], [-2.62, 3.15, 18.28], [-2.09, 4.94, 18.39], [-2.09, 2.2, 19.8], [-2.62, 0.4, 19.91], [-0.0, 2.28, 19.93], [-4.47, 0.33, 20.04], [-1.89, 5.15, 21.43], [-2.58, 3.21, 21.56], [-0.04, 5.09, 21.57], [-4.68, 3.3, 21.71], [-4.68, 0.56, 23.06], [-0.05, 2.33, 23.21], [-2.59, 0.46, 23.2], [-1.9, 2.39, 23.33], [-4.47, 3.05, 24.77], [-0.02, 5.04, 24.82], [-2.58, 3.2, 24.84], [-2.09, 4.94, 24.88], [-7.24, 2.25, 6.6], [-7.86, 0.68, 7.04], [-5.24, 2.25, 6.76], [-9.62, 0.36, 6.88], [-7.04, 5.14, 8.28], [-7.75, 3.25, 8.33], [-5.18, 5.09, 8.39], [-9.85, 3.3, 8.5], [-9.84, 0.56, 9.91], [-5.21, 2.35, 10.02], [-7.74, 0.47, 10.08], [-7.06, 2.43, 10.14], [-9.64, 3.08, 11.56], [-5.16, 5.02, 11.67], [-7.78, 3.15, 11.68], [-7.25, 4.94, 11.8], [-7.25, 2.2, 13.21], [-7.78, 0.4, 13.32], [-5.16, 2.28, 13.34], [-9.64, 0.33, 13.44], [-7.06, 5.16, 14.86], [-7.74, 3.21, 14.96], [-5.2, 5.09, 14.98], [-9.84, 3.3, 15.1], [-9.84, 0.55, 16.5], [-5.2, 2.34, 16.62], [-7.74, 0.47, 16.64], [-7.06, 2.42, 16.74], [-9.64, 3.08, 18.15], [-5.16, 5.02, 18.26], [-7.78, 3.15, 18.28], [-7.25, 4.94, 18.39], [-7.25, 2.2, 19.8], [-7.78, 0.4, 19.91], [-5.16, 2.28, 19.93], [-9.64, 0.33, 20.03], [-7.05, 5.15, 21.43], [-7.74, 3.21, 21.56], [-5.21, 5.09, 21.56], [-9.83, 3.31, 21.72], [-9.84, 0.56, 23.06], [-5.21, 2.33, 23.2], [-7.75, 0.46, 23.2], [-7.06, 2.39, 23.33], [-9.66, 3.04, 24.81], [-5.19, 5.04, 24.83], [-7.76, 3.2, 24.84], [-7.26, 4.94, 24.88], [-7.9, 3.41, 43.55], [-0.17, 4.87, 43.54], [-2.73, 3.39, 43.55], [-5.3, 4.85, 43.52], [-9.71, 3.19, 43.69], [-1.97, 5.06, 43.8], [-4.54, 3.24, 43.74], [-7.06, 5.04, 43.75], [-2.63, 0.49, 42.24], [-5.2, 2.27, 42.23], [-7.77, 0.48, 42.24], [-0.03, 2.28, 42.21], [-4.59, 0.43, 42.18], [-7.14, 2.29, 42.2], [-9.73, 0.5, 42.19], [-1.93, 2.29, 42.2], [-7.79, 3.21, 40.59], [-0.04, 5.03, 40.59], [-2.62, 3.21, 40.59], [-5.2, 5.03, 40.59], [-9.76, 3.16, 40.6], [-1.99, 5.04, 40.62], [-4.58, 3.24, 40.61], [-7.11, 5.04, 40.62], [-2.63, 0.46, 39.03], [-5.2, 2.29, 39.03], [-7.78, 0.45, 39.03], [-0.03, 2.29, 39.03], [-4.6, 0.43, 39.03], [-7.15, 2.28, 39.03], [-9.74, 0.5, 39.03], [-1.94, 2.28, 39.03], [-7.79, 3.2, 37.45], [-0.04, 5.04, 37.46], [-2.62, 3.19, 37.45], [-5.19, 5.04, 37.45], [-9.76, 3.17, 37.45], [-1.99, 5.03, 37.45], [-4.58, 3.24, 37.46], [-7.1, 5.02, 37.45], [-2.63, 0.46, 35.88], [-5.2, 2.29, 35.88], [-7.78, 0.45, 35.88], [-0.03, 2.29, 35.88], [-4.6, 0.43, 35.88], [-7.15, 2.28, 35.88], [-9.74, 0.5, 35.88], [-1.94, 2.28, 35.88], [-7.79, 3.2, 34.3], [-0.04, 5.04, 34.3], [-2.62, 3.19, 34.3], [-5.19, 5.04, 34.3], [-9.76, 3.17, 34.3], [-1.99, 5.03, 34.3], [-4.58, 3.24, 34.3], [-7.1, 5.02, 34.3], [-2.63, 0.46, 32.72], [-5.2, 2.29, 32.72], [-7.78, 0.45, 32.72], [-0.03, 2.29, 32.72], [-4.6, 0.43, 32.72], [-7.15, 2.28, 32.72], [-9.74, 0.5, 32.72], [-1.94, 2.28, 32.72], [-7.8, 3.21, 31.14], [-0.04, 5.03, 31.15], [-2.61, 3.2, 31.14], [-5.2, 5.03, 31.16], [-9.76, 3.17, 31.14], [-1.99, 5.03, 31.15], [-4.57, 3.24, 31.15], [-7.1, 5.02, 31.15], [-2.64, 0.46, 29.58], [-5.2, 2.29, 29.57], [-7.78, 0.45, 29.58], [-0.03, 2.28, 29.57], [-4.6, 0.43, 29.6], [-7.15, 2.29, 29.56], [-9.73, 0.5, 29.6], [-1.94, 2.28, 29.56], [-7.8, 3.22, 28.0], [-0.04, 5.04, 28.01], [-2.61, 3.21, 28.0], [-5.2, 5.05, 28.02], [-9.76, 3.18, 27.99], [-1.98, 5.03, 28.02], [-4.57, 3.25, 27.99], [-7.1, 5.03, 28.02], [-2.66, 0.42, 26.43], [-5.18, 2.25, 26.44], [-7.82, 0.42, 26.44], [-0.01, 2.25, 26.44], [-4.57, 0.46, 26.54], [-7.15, 2.29, 26.38], [-9.73, 0.51, 26.5], [-1.94, 2.29, 26.37]], "relaxed_positions_A": [[-2.08, 2.25, 6.6], [-2.7, 0.68, 7.04], [-0.08, 2.25, 6.76], [-4.45, 0.36, 6.88], [-1.88, 5.14, 8.28], [-2.59, 3.25, 8.33], [-0.02, 5.09, 8.39], [-4.69, 3.3, 8.5], [-4.67, 0.56, 9.91], [-0.05, 2.35, 10.02], [-2.58, 0.47, 10.08], [-1.9, 2.43, 10.14], [-4.48, 3.08, 11.56], [-0.0, 5.02, 11.67], [-2.62, 3.15, 11.68], [-2.09, 4.94, 11.8], [-2.09, 2.2, 13.21], [-2.62, 0.4, 13.32], [-0.0, 2.28, 13.34], [-4.48, 0.33, 13.44], [-1.9, 5.16, 14.86], [-2.58, 3.21, 14.96], [-0.04, 5.09, 14.98], [-4.67, 3.3, 15.1], [-4.67, 0.55, 16.5], [-0.04, 2.34, 16.62], [-2.58, 0.47, 16.64], [-1.9, 2.42, 16.74], [-4.48, 3.08, 18.15], [-0.0, 5.02, 18.26], [-2.62, 3.15, 18.28], [-2.09, 4.94, 18.39], [-2.09, 2.2, 19.8], [-2.62, 0.4, 19.91], [-0.0, 2.28, 19.93], [-4.48, 0.33, 20.04], [-1.9, 5.15, 21.43], [-2.58, 3.21, 21.56], [-0.04, 5.09, 21.57], [-4.67, 3.3, 21.71], [-4.67, 0.56, 23.07], [-0.05, 2.33, 23.22], [-2.59, 0.46, 23.2], [-1.9, 2.39, 23.33], [-4.47, 3.05, 24.78], [-0.02, 5.04, 24.83], [-2.58, 3.2, 24.85], [-2.09, 4.94, 24.89], [-7.24, 2.25, 6.6], [-7.86, 0.68, 7.04], [-5.24, 2.25, 6.76], [-9.62, 0.36, 6.88], [-7.04, 5.14, 8.28], [-7.75, 3.25, 8.33], [-5.18, 5.09, 8.39], [-9.85, 3.3, 8.5], [-9.84, 0.56, 9.91], [-5.21, 2.35, 10.02], [-7.74, 0.47, 10.08], [-7.06, 2.43, 10.14], [-9.64, 3.08, 11.56], [-5.16, 5.02, 11.67], [-7.78, 3.15, 11.68], [-7.25, 4.94, 11.8], [-7.25, 2.2, 13.21], [-7.78, 0.4, 13.32], [-5.16, 2.28, 13.34], [-9.64, 0.33, 13.44], [-7.06, 5.16, 14.86], [-7.74, 3.21, 14.96], [-5.2, 5.09, 14.98], [-9.84, 3.3, 15.1], [-9.84, 0.55, 16.5], [-5.2, 2.34, 16.62], [-7.74, 0.47, 16.64], [-7.06, 2.42, 16.74], [-9.64, 3.08, 18.15], [-5.16, 5.02, 18.26], [-7.78, 3.15, 18.28], [-7.25, 4.94, 18.39], [-7.25, 2.2, 19.8], [-7.78, 0.4, 19.91], [-5.16, 2.28, 19.93], [-9.64, 0.33, 20.03], [-7.06, 5.15, 21.43], [-7.74, 3.21, 21.56], [-5.21, 5.09, 21.57], [-9.83, 3.3, 21.72], [-9.83, 0.56, 23.07], [-5.21, 2.33, 23.21], [-7.75, 0.46, 23.2], [-7.07, 2.39, 23.34], [-9.66, 3.04, 24.82], [-5.18, 5.04, 24.84], [-7.76, 3.2, 24.85], [-7.25, 4.94, 24.89], [-7.9, 3.41, 43.57], [-0.17, 4.86, 43.56], [-2.73, 3.39, 43.57], [-5.31, 4.85, 43.54], [-9.72, 3.19, 43.71], [-1.98, 5.06, 43.82], [-4.54, 3.24, 43.76], [-7.07, 5.04, 43.77], [-2.63, 0.48, 42.26], [-5.2, 2.27, 42.25], [-7.78, 0.47, 42.26], [-0.03, 2.28, 42.23], [-4.59, 0.43, 42.2], [-7.14, 2.29, 42.22], [-9.73, 0.5, 42.21], [-1.93, 2.29, 42.22], [-7.8, 3.21, 40.61], [-0.04, 5.03, 40.61], [-2.62, 3.2, 40.6], [-5.2, 5.03, 40.6], [-9.76, 3.16, 40.62], [-1.99, 5.04, 40.64], [-4.58, 3.24, 40.63], [-7.11, 5.03, 40.63], [-2.63, 0.46, 39.05], [-5.2, 2.29, 39.05], [-7.78, 0.45, 39.05], [-0.03, 2.29, 39.05], [-4.6, 0.43, 39.05], [-7.15, 2.28, 39.05], [-9.74, 0.5, 39.05], [-1.94, 2.27, 39.05], [-7.79, 3.2, 37.47], [-0.04, 5.04, 37.47], [-2.62, 3.19, 37.47], [-5.2, 5.04, 37.47], [-9.76, 3.17, 37.47], [-1.99, 5.03, 37.47], [-4.58, 3.24, 37.47], [-7.1, 5.02, 37.47], [-2.63, 0.46, 35.89], [-5.2, 2.29, 35.9], [-7.78, 0.45, 35.89], [-0.03, 2.29, 35.9], [-4.6, 0.43, 35.9], [-7.15, 2.28, 35.89], [-9.74, 0.5, 35.9], [-1.94, 2.27, 35.89], [-7.79, 3.2, 34.32], [-0.04, 5.04, 34.32], [-2.62, 3.19, 34.32], [-5.2, 5.04, 34.32], [-9.76, 3.17, 34.32], [-1.99, 5.03, 34.32], [-4.58, 3.24, 34.32], [-7.1, 5.02, 34.32], [-2.63, 0.46, 32.74], [-5.2, 2.29, 32.74], [-7.78, 0.45, 32.74], [-0.03, 2.29, 32.74], [-4.6, 0.43, 32.74], [-7.15, 2.28, 32.74], [-9.74, 0.5, 32.74], [-1.94, 2.27, 32.74], [-7.8, 3.2, 31.16], [-0.04, 5.03, 31.17], [-2.61, 3.19, 31.16], [-5.2, 5.03, 31.17], [-9.76, 3.17, 31.16], [-1.99, 5.03, 31.17], [-4.57, 3.24, 31.16], [-7.1, 5.02, 31.17], [-2.64, 0.46, 29.59], [-5.2, 2.29, 29.58], [-7.78, 0.45, 29.6], [-0.03, 2.29, 29.58], [-4.6, 0.43, 29.62], [-7.15, 2.28, 29.57], [-9.73, 0.5, 29.61], [-1.94, 2.28, 29.57], [-7.8, 3.21, 28.01], [-0.04, 5.04, 28.02], [-2.62, 3.21, 28.01], [-5.2, 5.05, 28.04], [-9.76, 3.18, 28.0], [-1.98, 5.03, 28.03], [-4.57, 3.25, 28.0], [-7.1, 5.03, 28.03], [-2.65, 0.42, 26.44], [-5.18, 2.25, 26.45], [-7.81, 0.42, 26.45], [-0.01, 2.25, 26.45], [-4.57, 0.46, 26.55], [-7.15, 2.29, 26.39], [-9.73, 0.51, 26.51], [-1.94, 2.29, 26.38]], "largest_force_eV_per_A": 0.009}, "run_times": ["structure search with the learned potential PET-MAD and D3 (192 atoms): 589 s on 16 vCPUs (AMD EPYC).", "r²SCAN+rVV10 potentials and edges of a bulk crystal in our DFT code, 2 runs (8 to 16 atoms): 8 to 9 s each on 16 vCPUs (AMD EPYC, Intel Xeon).", "HSE06 band edges of a bulk crystal in our DFT code, 2 runs (8 to 16 atoms): 14 s each on 16 vCPUs (AMD EPYC, Intel Xeon).", "r²SCAN+rVV10 relaxation of a slab in our DFT code, 5 runs (96 to 192 atoms): 63 to 275 s each on 16 vCPUs (AMD EPYC, Intel Xeon).", "r²SCAN+rVV10 single point of a slab in our DFT code, 5 runs (96 to 192 atoms): 46 to 162 s each on 16 vCPUs (AMD EPYC, Intel Xeon)."]}